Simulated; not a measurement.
{"formula": "LaIrAl4Si2", "space_group": "P4/mmm", "property": "plasma frequency and Fermi velocity", "method": {"name": "r²SCAN", "program": "The DFT code and BoltzTraP2 26.3.1", "known_error": "In our tests on 28 metals, its plasma frequencies missed the measured ones by 13% in the median and were mostly too high, most of all in the magnets Fe and FeSn, at 1.7 and 2.6 times the measured."}, "notes": ["BoltzTraP2 interpolated the bands from 2184 irreducible k-points. The sums over the Fermi surface are at 300 K, without spin–orbit coupling. The plasma frequency is Drude's, unscreened. All electrons are taken to have one mean free path λ, which isn't calculated. Correlations that make electrons heavier are left out."], "values": {"plasma_frequency_eV": 3.5, "rms_fermi_velocity_1e5_m_per_s": 5.62, "resistivity_times_mean_free_path_1e-16_ohm_m2": 24.7, "lowest_plasma_frequency_eV": 3.02, "highest_plasma_frequency_eV": 3.71, "resistivity_times_mean_free_path_along_best_axis_1e-16_ohm_m2": 22.7, "resistivity_times_mean_free_path_along_worst_axis_1e-16_ohm_m2": 29.7}, "structure": {"cell": {"a": 4.261, "c": 8.056}, "sites": [["La", "1a", 0, 0, 0], ["Ir", "1b", 0, 0, 0.5], ["Al", "4i", 0, 0.5, 0.3345], ["Si", "2h", 0.5, 0.5, 0.1435]], "relaxed_in": "r²SCAN", "starting_structure": "a guess, made by putting other elements into another crystal's structure, and relaxing or resizing it with learned potentials"}, "ground_state": {"method": "r²SCAN", "program": "dft", "energy_above_hull_meV_per_atom": 0, "magnetic_order": "none"}, "notes_on_the_results": {"notes": ["The plasma frequency is 3.71 eV in the ab plane and 3.02 along c, with a root mean square of 3.50. On their own k-mesh, these sums have 0.27 states per eV and atom at the Fermi level.", "The resistivity times λ is 22.7 × 10⁻¹⁶ Ω m² in the ab plane and 29.7 along c, with a harmonic mean of 24.7."]}, "run_times": {"this_property": ["r²SCAN single point with band energies, 2 runs (8 atoms, 294 k-points): 13 s (bands at 60 k-points) and 16 s (bands at 140 k-points) on 4 vCPUs (AMD EPYC).", "r²SCAN single point with band energies, 7 runs (8 atoms, 294 k-points): from 7 s (bands at 324 k-points) to 27 s (bands at 2,184 k-points) on 16 vCPUs (AMD EPYC), summing to 95 s.", "BoltzTraP2, band interpolation and Boltzmann transport, 5 runs (8 atoms, 4 bands): from 6 s (60 irreducible k-points) to 45 s (2,184 irreducible k-points) on 4 vCPUs (AMD EPYC), summing to 78 s.", "Together these used 32 vCPU-minutes."]}}